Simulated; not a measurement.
{"title": "Nb dissolved in Ti₃SiC₂", "series": ["Guests in Ti₃SiC₂, between the sites", "Guests in Ti₃SiC₂, on the Si site", "Guests in Ti₃SiC₂, on the Ti site", "Nb in conducting carbides, between the sites", "Nb in conducting carbides, on a metal's site", "Nb in conducting carbides, on a non-metal's site"], "method": "Plane-wave PAW DFT in our DFT code, in a neutral periodic cell of the ideal crystal, of fixed size, at 0 K, with no zero-point energy or spin–orbit coupling. The learned potential PET-OMat-S 1.0 proposed starting structures, and gives none of the values. r²SCAN relaxed them with quicker settings: a 2×2×2 k-mesh, a smearing of 0.2 eV, coarser grids, larger cores for a host's late metals, and plane waves that fade out around 390 eV. r²SCAN's energies are single points at those structures, on a 6×6×4 mesh (interpolated from a coarser one) with that cutoff at 390 eV and a search for lower electronic and magnetic states, and are extrapolated from a smearing of 0.1 eV to none. PBEsol, RPBE and optB86b-vdW gave single points on the coarse mesh, with spin only where r²SCAN has moments and with those structures stretched to each one's own lattice, and take r²SCAN's correction for the mesh.", "definitions": "A solution energy is that of putting one guest atom in the crystal, and is positive where that costs energy. The guest comes from body-centred cubic Nb. A removed host atom joins its own pure element (hexagonal close-packed Ti; diamond-cubic Si; diamond), so energies for different sites aren't for one equilibrium. A relaxation volume is by how much the defect would swell the crystal at a fixed shape (which the bulk modulus also assumes), from the cell's pressure. The strain energy is roughly what that swelling would take off the solution energy, and hasn't been taken off.", "known_errors": "These solution energies haven't been checked against measurements. In tests, a final mesh 1.6 times as dense moved 9 solution energies by 0.03 eV on average (0.9% of their size, and 0.06 eV at most). Cells of twice the size moved 15 solution energies by 0.05 eV on average (1.4% of their size, and 0.19 eV at most). VASP in our DFT code's place moved 9 solution energies by 0.01 eV on average (0.3% of their size, and 0.03 eV at most).", "doubts": ["Some of these results are doubtful; see the notes after them."], "host": {"name": "Ti₃SiC₂", "structure": "layered MAX phase", "space_group": "P6_3/mmc (194)", "r²SCAN lattice constants, Å": [3.067, 3.067, 17.681], "r²SCAN bulk modulus, GPa": 193, "supercell": "192 sites, at least 12.27 Å from their images", "formation energy, eV per atom": {"r²SCAN": -0.97, "PBEsol": -0.93, "RPBE": -0.86, "optB86b-vdW": -0.93}, "r²SCAN mean Bader charges, e": {"Ti": 1.62, "Si": -1.04, "C": -1.92}}, "sites": {"on the Ti site": {"solution energy, eV": {"against pure Ti": {"r²SCAN": 0.44, "PBEsol": 0.33, "RPBE": 0.3, "optB86b-vdW": 0.38}}, "agreement": "r²SCAN, PBEsol, RPBE and optB86b-vdW put it from 0.30 to 0.44 eV, a spread of 32% of r²SCAN's value.", "in r²SCAN": {"guest's nearest atoms' distances, Å": {"C": [2.21, 2.21, 2.21, 2.21, 2.21, 2.21]}, "guest's Bader charge, e": 1.82, "guest's Bader volume, Å³": 10.7, "guest's moment, μB": 0.0, "relaxation volume, Å³": 2.2, "those distances in the perfect crystal, Å": {"C": [2.19, 2.19, 2.19, 2.19, 2.19, 2.19]}, "guest's distance from the site, Å": 0.0, "largest move of a host atom, Å": 0.03, "strain energy of the fixed cell, eV": 0.0, "atoms around the guest (x y z from it, Å)": "C -1.55 0.89 1.30; C 1.55 -0.89 -1.30; C 0.00 1.79 -1.30; C -1.55 -0.90 -1.30; C 1.55 0.89 1.30; C 0.00 -1.79 1.30; Ti 1.54 0.89 -2.41; Ti 0.00 -1.78 -2.41; Ti -1.54 -0.89 2.41; Ti 0.00 1.78 2.41; Ti -1.54 0.89 -2.41; Ti 1.54 -0.89 2.41; Ti 3.08 0.00 0.00; Ti -1.54 2.67 0.00; Ti -3.08 0.00 0.00; Ti 1.54 2.67 0.00; Ti -1.54 -2.67 0.00; Ti 1.54 -2.67 0.00", "each Wyckoff site's energy over the lowest, with the quicker settings, eV": [["2a", 0.0], ["4f", 0.06]]}}, "on the Si site": {"solution energy, eV": {"against pure Si": {"r²SCAN": 1.49, "PBEsol": 1.85, "RPBE": 1.56, "optB86b-vdW": 1.65}}, "agreement": "r²SCAN, PBEsol, RPBE and optB86b-vdW put it from 1.49 to 1.85 eV, a spread of 24% of r²SCAN's value.", "in r²SCAN": {"guest's nearest atoms' distances, Å": {"Ti": [2.75, 2.75, 2.76, 2.76, 2.77, 2.77], "Si": [2.91, 2.91, 2.92, 2.92, 2.92, 2.93]}, "guest's Bader charge, e": -0.09, "guest's Bader volume, Å³": 19.0, "guest's moment, μB": 0.08, "relaxation volume, Å³": 5.5, "those distances in the perfect crystal, Å": {"Ti": [2.7, 2.7, 2.7, 2.7, 2.7, 2.7], "Si": [3.07, 3.07, 3.07, 3.07, 3.07, 3.07]}, "guest's distance from the site, Å": 0.01, "largest move of a host atom, Å": 0.16, "strain energy of the fixed cell, eV": 0.01, "atoms around the guest (x y z from it, Å)": "Ti -0.01 -1.75 -2.12; Ti -0.01 -1.75 2.12; Ti 1.52 0.89 2.12; Ti 1.52 0.89 -2.12; Ti -1.54 0.89 2.12; Ti -1.54 0.89 -2.12; Si 1.41 -2.54 0.00; Si 2.91 0.06 0.00; Si -1.43 -2.54 0.00; Si -2.92 0.05 0.00; Si 1.49 2.52 0.00; Si -1.50 2.51 0.00"}}, "added, as an interstitial": {"solution energy, eV": {"r²SCAN": 2.51, "PBEsol": 2.54, "RPBE": 2.47, "optB86b-vdW": 2.64}, "agreement": "r²SCAN, PBEsol, RPBE and optB86b-vdW put it from 2.47 to 2.64 eV, a spread of 7% of r²SCAN's value.", "in r²SCAN": {"form": "The guest is on a site of Ti, 0.09 Å from its centre. Empty or shared sites: Si (4.0 Å from the guest), Si (5.1 Å from the guest). An atom of Ti (3.3 Å from the guest) lies off the sites, 2.38 Å from an atom of Si. An atom of Si (4.9 Å from the guest) lies off the sites, 2.31 Å from an atom of Si. An atom of Si (5.7 Å from the guest) lies off the sites, 2.38 Å from an atom of Si.", "guest's nearest atoms' distances, Å": {"C": [2.15, 2.16, 2.16], "Si": [2.71, 2.72, 2.74]}, "guest's Bader charge, e": 1.41, "guest's Bader volume, Å³": 12.9, "guest's moment, μB": 0.02, "relaxation volume, Å³": 16.5, "atoms around the guest (x y z from it, Å)": "C 0.02 1.76 -1.24; C 1.55 -0.92 -1.19; C -1.53 -0.92 -1.21; Si 0.03 -1.87 1.96; Si 1.68 0.86 1.96; Si -1.79 0.68 1.96; Ti 1.55 0.85 -2.47; Ti -1.52 0.84 -2.50; Ti 0.01 -1.80 -2.47; Ti -1.58 2.61 -0.21; Ti 1.58 2.64 -0.11; Ti -1.53 -2.69 -0.09; Ti 3.10 -0.04 -0.10; Ti -3.10 -0.04 -0.14; Ti 1.55 -2.70 -0.08; Ti -0.27 2.66 1.95", "strain energy of the fixed cell, eV": 0.07}}}, "notes_on_the_results": {"doubts": ["With the quicker settings r²SCAN also found a structure 0.15 eV under the lowest interstitial, in which the defect has come apart or disordered the host. It isn't counted."]}, "run_times": ["r²SCAN relaxation of the perfect supercell, in our DFT code (192 atoms): 189 s on 16 vCPUs (AMD EPYC).", "r²SCAN single points at the full cutoff, on the fine mesh with a search for lower electronic states, and on the coarse mesh, in our DFT code (192 atoms): 1,131 s on 32 vCPUs (AMD EPYC).", "single points in PBEsol, RPBE, optB86b-vdW, in our DFT code (192 atoms): 349 s on 8 vCPUs (AMD EPYC).", "relaxations of a reference crystal or molecule in each functional, in our DFT code, 10 runs (1 to 12 atoms): 4 to 38 s each on 8 vCPUs (AMD EPYC).", "a search for single sites' forms with the learned potential PET-OMat-S 1.0, which only proposes structures, 2 runs (192 atoms): 100 to 169 s each on 4 vCPUs (AMD EPYC).", "r²SCAN relaxations of one site, in our DFT code, 2 runs (192 atoms): 676 to 1,132 s each on 8 vCPUs (AMD EPYC 9755).", "r²SCAN single points at the full cutoff, on the fine mesh with a search for lower electronic states, and on the coarse mesh, in our DFT code, 10 runs (192 to 193 atoms): 37 to 95 s each on one H100.", "single points in PBEsol, RPBE, optB86b-vdW, in our DFT code, 3 runs (192 to 193 atoms): 14 to 124 s each on one H100.", "a search for forms and paths with the learned potential PET-OMat-S 1.0, which only proposes structures, 2 runs (193 atoms): 3,019 to 3,571 s each on 8 vCPUs (AMD EPYC, Intel Xeon).", "a stretch of the search for the lowest path, which is many r²SCAN relaxations and elastic bands, in our DFT code, 2 runs (193 atoms): 2 to 3,239 s each on one H100."]}